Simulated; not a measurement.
{"formula": "Ac2Ni2Se", "space_group": "R-3m", "property": "plasma frequency and Fermi velocity", "method": {"name": "r²SCAN+rVV10", "program": "The DFT code and BoltzTraP2 26.3.1", "known_error": "In our tests on 28 metals, its plasma frequencies missed the measured ones by 13% in the median and were mostly too high, most of all in the magnets Fe and FeSn, at 1.7 and 2.6 times the measured."}, "notes": ["BoltzTraP2 interpolated the bands from 512 irreducible k-points. The sums over the Fermi surface are at 300 K, without spin–orbit coupling. The plasma frequency is Drude's, unscreened. All electrons are taken to have one mean free path λ, which isn't calculated. Correlations that make electrons heavier are left out.", "These are the figures of the magnetic order that is given, and can change much with that order."], "caution": "The crystal's structure or ground state is in some doubt; see the notes after the results.", "structure": {"cell": {"a": 4.18, "c": 24.891}, "sites": [["Ac", "6c", 0, 0, 0.4189], ["Ni", "6c", 0, 0, 0.1679], ["Se", "3a", 0, 0, 0]], "relaxed_in": "r²SCAN+rVV10", "starting_structure": "a guess, made by putting other elements into another crystal's structure, and relaxing or resizing it with learned potentials"}, "values": {"plasma_frequency_eV": 2.89, "rms_fermi_velocity_1e5_m_per_s": 3.0, "resistivity_times_mean_free_path_1e-16_ohm_m2": 21.2, "lowest_plasma_frequency_eV": 2.79, "highest_plasma_frequency_eV": 2.93, "resistivity_times_mean_free_path_along_best_axis_1e-16_ohm_m2": 19.8, "resistivity_times_mean_free_path_along_worst_axis_1e-16_ohm_m2": 24.8, "spin_polarisation_of_current_percent": -1}, "ground_state": {"method": "r²SCAN+rVV10", "program": "dft", "energy_above_hull_meV_per_atom": 0, "magnetic_order": "ferromagnetic", "kind_of_order_is_decided_in_this_method": false}, "notes_on_the_results": {"notes": ["The plasma frequency is 2.93 eV in the ab plane and 2.79 along c, with a root mean square of 2.89.", "The resistivity times λ is 19.8 × 10⁻¹⁶ Ω m² in the ab plane and 24.8 along c, with a harmonic mean of 21.2.", "The mean plasma frequency is 2.03 eV for the majority spin and 2.05 eV for the minority spin, which add in squares. In these sums the two spins have 0.26 and 0.63 states per eV and atom, with root-mean-square velocities of 3.91 and 2.54 × 10⁵ m/s. With one relaxation time, the current's spin polarisation is 1%, in favour of the minority spin.", "The remaining notes are on the crystal's structure and ground state.", "The magnetic order is undecided, since the lowest states are too close to rank with confidence. DFT often gives a metal weak moments that the real one lacks, so this one's may not be real."]}, "run_times": {"this_property": ["r²SCAN+rVV10 single point with band energies, 5 runs (5 atoms, 722 k-points, spin-polarised): from 36 s (bands at 213 k-points) to 75 s (bands at 320 k-points) on 16 vCPUs (Intel Xeon), summing to 5.0 min.", "BoltzTraP2, band interpolation and Boltzmann transport, 3 runs (5 atoms, 6 bands): from 4 s (213 irreducible k-points) to 7 s (512 irreducible k-points) on 4 vCPUs (AMD EPYC), summing to 16 s.", "Together these used 82 vCPU-minutes."]}}